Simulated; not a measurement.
{"property": "how strain changes a point defect's energies", "host": "monoclinic ZrO2", "formula": "ZrO2", "defect": "Si on a site of Zr paired with Sr on a site of Zr", "symbol": "Si_Zr–Sr_Zr", "method": "Plane-wave PAW DFT, in a supercell of 144 sites with one k-point away from Γ, Gaussian smearing of 0.01 eV and no symmetry, at 0 K and without vibrations, dispersion or spin–orbit coupling. Each charge starts from its own lowest site, structure and spin, which a search of many sites, rebonded shapes and random moves had found in r²SCAN and HSE06, without strain and with an older build. HSE06 relaxed the atoms to 0.005 eV/Å without strain, and to 0.01 at each strain of the series. DD-r²SCAN and r²SCAN each moved the atoms again, without strain. Each method has its own lattice and elastic constants, and its cutoff's middle is 510 eV in HSE06, 570 eV in DD-r²SCAN and 570 eV in r²SCAN. DD-r²SCAN is a dielectric-dependent global hybrid on r²SCAN, whose 20.6% of exact exchange is the inverse of r²SCAN's optical permittivity. Each relaxed cell was searched for lower electronic states. A strained one starts from the unstrained structure and magnetic order, so another form may come lower under strain. Dipoles come from the stress less the perfect supercell's, averaged over the defect's own symmetry. Charged formation energies have Kumagai and Oba's correction, with r²SCAN's static permittivity and its slope in the strain. Their dipoles take the band edge's own slope, in place of the program's estimated offset.", "known_error": "Against measurements, and as a share of their mean size, HSE06 missed the volumes of 12 dopants in Si, Ge, GaAs and diamond by 20% on average, the pressure shifts of 16 levels in Si, Ge, GaAs and InP by 19%, and the traceless dipoles of 6 defects in Si and diamond by 26%, with every clear sign right. Most of those levels' shifts are largely the band's own. No other host was checked, and so no oxide or nitride.", "definitions": "Strain and stress are positive in tension. The conventional cell's a lies along x and its b in the plane of x and y, and tensors are listed as xx, yy, zz, yz, xz and xy. The elastic dipole is minus the formation energy's slope in the strain, with the atoms' chemical potentials fixed. The relaxation volume is that energy's slope in the pressure, where 1 Å³ is 6.24 meV/GPa. It's the crystal's change of volume at a fixed number of sites. An atom's listed neighbours are only its nearest, and may leave out bonds that are over about a tenth longer. A charged defect's values depend on where its electrons go, and have the Fermi level tied to the valence band's top unless they name the conduction band. Where a strain splits either edge, dipoles and slopes take its mean, while the series takes the highest valence state and the lowest conduction one. Under biaxial strain the crystal is a film on the named plane with a free face, and under uniaxial stress a bar along the named direction with free sides, both by linear elasticity. The values hold only for the printed form and its copies under the host's symmetry. Any form on an unlike site or along an unlike bond wasn't strained, though it can lie close in energy and have slopes of the other sign.", "notes": ["By the search it can also take the charge 0, at which it wasn't strained."], "host_crystal": {"space_group": "P2_1/c", "a_b_c_Å": {"HSE06": [5.15, 5.197, 5.323], "DD-r²SCAN": [5.135, 5.199, 5.305], "r²SCAN": [5.153, 5.225, 5.33]}, "β_in_HSE06_degrees": 99.6, "volume_per_atom_Å3": {"HSE06": 11.71, "DD-r²SCAN": 11.65, "r²SCAN": 11.8}, "bulk_modulus_GPa": {"HSE06": 203, "DD-r²SCAN": 185, "r²SCAN": 176}, "elastic_constants_in_HSE06_GPa": {"C11": 344, "C12": 177, "C13": 107, "C15": 45, "C22": 393, "C23": 170, "C25": -6, "C33": 293, "C35": 1, "C44": 87, "C46": -10, "C55": 92, "C66": 130}, "band_gap_eV": {"HSE06": 5.3, "DD-r²SCAN": 6.02, "r²SCAN": 4.15}, "gap_under_pressure_meV_per_GPa": {"HSE06": -3.6, "DD-r²SCAN": 1.9, "r²SCAN": 0.8}, "dipole_to_add_per_unit_charge_for_the_conduction_band_in_HSE06_eV": [0.1, 3.7, -3.5, 0.0, -2.1, 0.0]}, "states": [{"charge": -2, "net_spin_μB": 0, "structure_in_HSE06": {"point_group_within_0.1_Å": "1", "in_words": "One Si has 4 O at 1.60 to 1.68 Å, and lies 0.87 Å from a site of Zr, which in the perfect crystal has 7 neighbours at a mean 2.15 Å. One Sr has 7 O at 2.25 to 2.53 Å, and lies on a site of Zr, which in the perfect crystal has 7 neighbours at a mean 2.15 Å. The host's other largest moves are O by 0.51 Å, O by 0.50 Å and O by 0.48 Å.", "nearest_atoms_Å": ["Si 1.16 -1.56 -0.42", "Sr -1.15 1.56 0.42", "O 0.29 -0.21 -0.41", "O 0.53 -2.55 0.72", "O 0.60 -2.08 -1.89", "O 2.75 -1.99 -0.76", "O 0.63 2.84 0.96", "O -2.07 3.19 -1.06", "O -0.45 0.85 2.58", "O -2.43 0.42 -1.29", "O -2.98 0.37 1.57", "O -2.52 3.23 1.75"]}, "Bader_charges_and_volumes_in_HSE06": "Si +3.28 e and 3.1 Å³; Sr +1.60 e and 14.5 Å³; the perfect host's O -1.36 e and 12.7 Å³; the perfect host's Zr +2.73 e and 9.8 Å³", "elastic_dipole_eV": {"HSE06": [25.3, 16.3, 24.4, 0.6, 4.6, 1.4], "DD-r²SCAN": [27.4, 16.2, 28.5, 1.0, 4.2, 1.1], "r²SCAN": [26.1, 15.7, 26.9, 0.9, 4.2, 1.1]}, "relaxation_volume_Å3": {"HSE06": 18.1, "DD-r²SCAN": 23.2, "r²SCAN": 23.0}, "relaxation_volume_with_the_Fermi_level_at_the_conduction_band_Å3": {"HSE06": 19.2, "DD-r²SCAN": 22.5, "r²SCAN": 22.7}, "slopes_of_the_formation_energy": {"meV_per_%_of_biaxial_strain": {"(0 0 1)": {"HSE06": -165, "DD-r²SCAN": -133, "r²SCAN": -132}}, "meV_per_%_of_strain_under_uniaxial_stress": {"[1 0 0]": {"HSE06": -132, "DD-r²SCAN": -171, "r²SCAN": -158}}}}], "agreement_of_the_methods": "Each of the defect's volumes and slopes has 3 methods. Of the 4 that aren't close to zero, they agree on every sign, and their range is a median 21% of the largest size.", "series_in_HSE06": {"hydrostatic_pressure": {"volume_change_%": [-1.5, 0.0, 1.5], "pressure_GPa": [2.91, 0.0, -3.05], "band_gap_eV": [5.294, 5.296, 5.311], "charge_-2": {"change_in_formation_energy_meV": [367, 0, -323], "mean_distance_from_Si_to_its_4_nearest_O_Å": [1.643, 1.643, 1.643], "mean_distance_from_Sr_to_its_6_nearest_O_Å": [2.376, 2.391, 2.406]}}, "biaxial_strain_on_(0 0 1)": {"strain_%": [-2.0, -1.0, 0.0, 1.0, 2.0], "stress_GPa": [-8.19, -4.09, 0.0, 3.97, 7.74], "volume_change_per_unit_strain": 1.05, "band_gap_eV": [5.553, 5.396, 5.296, 5.226, 5.17], "rise_of_the_valence_top_beyond_its_mean_slope_meV": [-42, -12, 0, -10, -36], "charge_-2": {"change_in_formation_energy_meV": [205, 132, 0, -180, -394], "mean_distance_from_Si_to_its_4_nearest_O_Å": [1.636, 1.639, 1.643, 1.645, 1.647], "mean_distance_from_Sr_to_its_6_nearest_O_Å": [2.38, 2.383, 2.391, 2.402, 2.416]}}, "uniaxial_stress_along_[1 0 0]": {"strain_%": [-1.0, 0.0, 1.0], "stress_GPa": [-2.3, 0.0, 2.43], "volume_change_per_unit_strain": 0.47, "band_gap_eV": [5.296, 5.296, 5.285], "charge_-2": {"change_in_formation_energy_meV": [133, 0, -130], "mean_distance_from_Si_to_its_4_nearest_O_Å": [1.643, 1.643, 1.642], "mean_distance_from_Sr_to_its_6_nearest_O_Å": [2.387, 2.391, 2.396]}}}, "run_times": ["HSE06 relaxation and search for lower states of the perfect supercell, in the DFT code (144 atoms): 37 s on one H200.", "HSE06 relaxation and search for lower states, in the DFT code (144 atoms): 39 s on one H100.", "HSE06 relaxations and searches for lower states under strain of the perfect supercell, in the DFT code, 2 runs (144 atoms): 54 to 107 s each on one H100.", "HSE06 relaxations and searches for lower states under strain of the perfect supercell, in the DFT code (144 atoms): 51 s on one H200.", "HSE06 relaxations and searches for lower states under strain, in the DFT code (144 atoms): 217 s on one H100.", "DD-r²SCAN relaxation and search for lower states of the perfect supercell, in the DFT code (144 atoms): 49 s on one H200.", "DD-r²SCAN relaxation and search for lower states, in the DFT code (144 atoms): 52 s on one H100.", "r²SCAN relaxation and search for lower states of the perfect supercell, in the DFT code (144 atoms): 147 s on 8 vCPUs (AMD EPYC).", "r²SCAN relaxation and search for lower states, in the DFT code (144 atoms): 351 s on 8 vCPUs (AMD EPYC 9755)."]}